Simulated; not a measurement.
{"material": "amorphous Sb₂₁Se₇₉", "family": "chalcogenide glasses", "design": {"Ge": 0, "As": 0, "Sb": 21, "Si": 0, "Ga": 0, "chalcogens": {"Se": 100}}, "nominal_atomic_percent": {"Sb": 21, "Se": 79.0}, "method": "One small cell of this glass. Two learned potentials were used, both NEPs fitted to r²SCAN-D3. The second is the first, fitted further with 1,739 structures of Sb with S, Se or Te. The second quenched this cell from the melt, at the density of its own larger glasses. The first's quench, which is also among the runs, only gave the glass's own record its density. r²SCAN-D3 in the DFT code relaxed the atoms without spin, with the volume held, and HSE06 was run on the result. A gap lies between a cell's highest filled and lowest empty levels at Γ. The gap without tail states leaves about four orbitals per hundred atoms out of each band. The formation energy is from the elements' crystals, with no correction. The quench is many orders of magnitude faster than any real melt's, and the glass has no hydrogen or pores, so a deposited film may be denser or lighter. This composition may crystallise or unmix when it is really melted. The potentials' structures are approximate, which can leave the gaps a little too narrow, and the second's haven't been compared with measurements. No glass with Sb and without Ge was compared with measurements.", "check_against_measurements": "None of these values has been checked against measurements.", "atoms_in_the_cell": {"Sb": 16, "Se": 62}, "shows_crystalline_order": false, "formation_energy_ev_per_atom": -0.033, "r2scan_gap_ev": null, "r2scan_gap_without_tail_states_ev": 1.491, "hse06_gap_ev": null, "hse06_gap_without_tail_states_ev": 2.021, "relaxation": {"converged": true, "largest_force_left_ev_per_angstrom": 0.03}, "structure_from_the_learned_potential": {"cubic_cell_side_angstrom": 13.495, "positions_angstrom": {"Sb": [[4.957, 3.227, 8.418], [10.023, 5.486, 10.289], [12.182, 12.98, 0.653], [11.233, 2.485, 11.83], [4.587, 11.016, 3.264], [5.758, 13.205, 7.988], [6.872, 11.562, 0.307], [4.421, 7.649, 0.967], [13.164, 3.773, 9.043], [6.31, 1.338, 2.449], [2.347, 1.462, 6.36], [12.233, 0.198, 8.418], [7.582, 1.241, 11.294], [4.316, 9.674, 10.986], [10.922, 10.216, 3.427], [1.004, 6.695, 3.088]], "Se": [[0.465, 11.005, 11.442], [2.287, 6.713, 13.242], [13.389, 7.004, 7.528], [0.451, 11.775, 7.789], [13.485, 8.572, 5.787], [1.84, 11.728, 9.655], [0.249, 3.045, 3.579], [8.049, 3.526, 5.799], [7.926, 12.699, 5.196], [12.759, 4.936, 11.372], [10.683, 9.214, 8.16], [7.427, 5.735, 9.352], [8.65, 9.438, 11.056], [3.529, 7.19, 7.969], [4.506, 9.204, 7.235], [1.037, 12.64, 13.024], [7.808, 1.181, 8.663], [12.477, 9.425, 1.383], [7.928, 5.028, 1.831], [4.741, 5.095, 3.88], [2.58, 11.608, 4.864], [9.375, 5.402, 6.188], [8.764, 10.667, 6.06], [10.057, 10.812, 9.699], [0.737, 11.064, 3.506], [11.547, 5.824, 0.955], [2.855, 3.451, 11.56], [7.553, 9.116, 4.718], [12.923, 1.771, 6.515], [2.713, 3.89, 7.299], [2.792, 7.67, 10.131], [6.169, 12.503, 11.483], [8.221, 0.113, 1.181], [6.737, 6.266, 3.493], [13.208, 13.154, 3.082], [3.623, 1.977, 13.203], [7.889, 6.825, 7.344], [0.207, 1.451, 10.185], [0.148, 4.988, 4.904], [9.451, 2.39, 4.233], [12.505, 8.238, 9.333], [2.444, 2.312, 3.854], [1.832, 4.974, 1.309], [5.066, 1.126, 5.888], [5.923, 8.205, 12.414], [9.952, 0.151, 11.45], [10.554, 3.331, 8.866], [9.075, 4.017, 12.223], [11.187, 7.982, 0.033], [4.76, 4.486, 10.734], [4.055, 1.011, 9.461], [8.556, 9.409, 2.603], [9.173, 10.446, 13.094], [5.627, 2.988, 0.48], [11.437, 7.987, 4.691], [9.967, 0.399, 5.351], [6.015, 9.644, 8.979], [3.289, 9.945, 1.265], [10.003, 5.846, 2.714], [12.155, 2.072, 0.733], [3.382, 7.006, 4.218], [4.388, 13.17, 1.812]]}}, "structure_relaxed_by_dft": {"cubic_cell_side_angstrom": 13.495, "positions_angstrom": {"Sb": [[4.552, 3.323, 8.743], [9.845, 5.573, 10.844], [12.551, 12.916, 0.417], [11.46, 2.553, 11.667], [4.694, 10.859, 3.02], [5.608, 13.345, 8.034], [6.99, 11.597, 0.282], [4.246, 7.438, 0.684], [13.107, 3.902, 8.748], [6.178, 1.169, 2.59], [2.235, 1.434, 6.33], [11.551, 0.736, 8.149], [7.774, 1.135, 11.347], [4.473, 9.795, 10.942], [11.179, 10.231, 3.383], [1.137, 6.984, 3.069]], "Se": [[0.614, 10.81, 11.119], [2.011, 6.938, 12.958], [0.158, 6.957, 7.355], [12.544, 11.814, 7.727], [0.148, 8.782, 5.856], [1.028, 11.622, 8.946], [0.562, 3.211, 3.263], [7.882, 3.535, 5.515], [7.75, 12.71, 5.432], [12.969, 4.699, 11.462], [10.633, 8.389, 8.585], [7.379, 5.372, 9.898], [8.784, 9.345, 11.392], [4.028, 7.004, 8.311], [4.935, 8.853, 7.212], [1.27, 12.57, 12.553], [7.638, 1.306, 8.718], [12.55, 9.419, 1.254], [7.908, 5.37, 1.739], [4.994, 5.496, 4.193], [2.738, 11.328, 4.756], [9.229, 5.293, 6.485], [8.785, 10.756, 6.256], [10.23, 10.332, 9.745], [0.803, 11.09, 3.484], [11.613, 5.742, 1.222], [2.619, 3.105, 12.104], [7.992, 9.005, 4.896], [12.695, 2.234, 6.38], [2.353, 3.801, 7.413], [2.712, 8.259, 9.795], [6.481, 12.345, 11.365], [8.19, 0.199, 1.173], [6.647, 6.863, 3.069], [0.052, 13.269, 2.839], [4.477, 1.843, 12.707], [7.616, 6.349, 7.763], [13.436, 1.517, 9.855], [0.028, 5.113, 4.534], [9.315, 2.337, 4.131], [12.827, 7.787, 9.371], [2.646, 2.442, 3.951], [1.695, 5.3, 1.188], [4.954, 1.347, 6.002], [5.898, 8.114, 12.296], [10.241, 0.178, 11.357], [10.408, 3.561, 9.187], [9.28, 3.798, 12.639], [11.263, 7.783, 0.163], [3.682, 4.745, 10.789], [3.795, 0.979, 9.549], [8.775, 9.49, 2.678], [9.413, 10.686, 13.203], [5.424, 3.096, 1.008], [11.553, 8.139, 4.869], [9.881, 0.33, 5.201], [6.246, 9.682, 8.986], [3.227, 9.79, 1.219], [9.989, 5.555, 2.9], [12.607, 2.002, 0.453], [3.45, 7.211, 4.454], [4.367, 13.058, 1.659]]}}, "notes_on_the_results": {"why_null": "Values of r2scan_gap_ev and hse06_gap_ev that aren't known to be sound are left out."}, "run_times": ["the first learned potential's quench at 0.5 K/ps in LAMMPS, 4 melts to a run, 4 runs (400 atoms): 5,734 to 6,697 s each on 4 vCPUs (AMD EPYC).", "the second learned potential's quench at 0.5 K/ps in LAMMPS, 16 melts to a run: 6,001 s on 16 vCPUs (AMD EPYC).", "the second learned potential's quench of small cells in LAMMPS, 6 cells to a run: 129 s on 8 vCPUs (AMD EPYC).", "r²SCAN-D3 relaxation of the atoms in the DFT code, 6 cells to a run: 391 s on 16 vCPUs (AMD EPYC).", "HSE06 single point, 6 cells to a run: 389 s on 16 vCPUs (Intel Xeon).", "r²SCAN-D3 single point, 6 cells to a run: 84 s on 16 vCPUs (Intel Xeon)."]}